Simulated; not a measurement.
{"formula": "AcBeH5", "space_group": "R-3c", "property": "effective masses", "method": {"name": "r²SCAN without spin–orbit coupling or phonons, as the bare bands' conductivity masses, averaged over each edge's carriers at 300 K", "program": "The DFT code and BoltzTraP2 26.3.1", "known_error": "In our tests against HSE06 with spin–orbit coupling, r²SCAN's mean masses were 8% off for the electrons of 12 semiconductors and 13% off for the holes of nine, which were mostly too light."}, "notes": ["A carrier's mass is the harmonic mean over directions.", "The distance to the next band is the least at one k-point, among the states within 0.1 eV of the edge.", "Spin–orbit coupling on its heavy atoms can change the masses markedly.", "Coordinates of k are in the reciprocal axes of the conventional cell.", "The remaining notes are on the crystal's structure and ground state.", "The gap in r²SCAN is typically 20 to 30% too narrow, by our tests."], "structure": {"cell": {"a": 4.435, "c": 24.276}, "sites": [["Ac", "6b", 0, 0, 0], ["Be", "6a", 0, 0, 0.25], ["H", "12c", 0, 0, 0.1801], ["H", "18e", 0.3238, 0, 0.25]], "relaxed_in": "r²SCAN", "starting_structure": "a guess, made by putting other elements into another crystal's structure, and relaxing or resizing it with learned potentials"}, "values": {"electron_mass_mₑ": 1.2, "electron_masses_by_direction_mₑ": {"in the ab plane": 2.0, "along c": 0.71}, "electron_density_of_states_mass_mₑ": 3.9, "effective_density_of_conduction_states_at_300_K_per_cm3": 2e+20, "conduction_bottom_at": "near k = (0.11, 0.01, 0.14)", "distance_to_the_next_conduction_band_eV": 0.0, "hole_mass_mₑ": 0.68, "hole_masses_by_direction_mₑ": {"in the ab plane": 0.64, "along c": 0.77}, "hole_density_of_states_mass_mₑ": 1.5, "effective_density_of_valence_states_at_300_K_per_cm3": 4.7e+19, "valence_top_at": "zone-boundary point k = (0, 0.5, 1)", "distance_to_the_next_valence_band_eV": 1.29}, "ground_state": {"method": "r²SCAN", "program": "dft", "energy_above_hull_meV_per_atom": 0, "magnetic_order": "none"}, "run_times": {"this_property": ["r²SCAN single point with band energies, 2 runs (14 atoms, 64 k-points): 4 s (bands at 1 k-point) and 7 s (bands at 50 k-points) on 4 vCPUs (AMD EPYC).", "r²SCAN single point with band energies, 5 runs (14 atoms, 64 k-points): from 4 s (bands at 130 k-points) to 9 s (bands at 320 k-points) on 16 vCPUs (AMD EPYC), summing to 36 s.", "BoltzTraP2, band interpolation and Boltzmann transport (14 atoms, 3 bands, 659 irreducible k-points): 27 s on 4 vCPUs (AMD EPYC).", "Together these used 12 vCPU-minutes."]}}